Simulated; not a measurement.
{"formula": "FrYMnSe3", "space_group": "Cmcm", "property": "altermagnetism and spin splitting", "method": {"name": "r²SCAN+rVV10", "program": "dft", "known_error": "Its classing of a given order agreed with a second analysis for all 137 antiferromagnets in our tests, so it is as sure as the calculated order and structure."}, "notes": ["In the calculated order, spins are opposed in all of the Mn–Mn pairs at 4.18 Å and in none at 5.67 Å. The real crystal's pattern can be another.", "The values leave out spin–orbit coupling.", "The remaining notes are on the crystal's structure and ground state.", "Nearly all the compounds of Fr from which the hull is built are copies of like elements' compounds, so a missing competing phase is likelier than usual.", "Without a U, the gap in r²SCAN+rVV10 of a compound with moments on an open d shell can be several times too narrow.", "r²SCAN+rVV10 can choose the wrong magnetic order, or give one to a crystal that really has none."], "values": {"is_altermagnet": false, "largest_spin_moment_within_a_sphere_μB": 4.14}, "structure": {"cell": {"a": 4.178, "b": 16.089, "c": 11.035}, "sites": [["Fr", "4c", 0, 0.2606, 0.25], ["Y", "4a", 0, 0, 0], ["Mn", "4c", 0, 0.5407, 0.25], ["Se", "4c", 0, 0.9492, 0.25], ["Se", "8f", 0, 0.3828, 0.5545]], "relaxed_in": "r²SCAN+rVV10", "starting_structure": "a guess, made by putting other elements into another crystal's structure, with its cell estimated from like compounds, by learned potentials and a fit to DFT's volumes"}, "ground_state": {"method": "r²SCAN+rVV10", "program": "dft", "energy_above_hull_meV_per_atom": 0, "magnetic_order": "antiferromagnetic"}, "notes_on_the_results": {"notes": ["It isn't an altermagnet, since a translation takes one spin's atoms to the other's, which makes the two spins' bands the same at every k-point. None of the orders that were searched is one."]}}